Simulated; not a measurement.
{"formula": "Li8Ta2O9", "space_group": "P-1", "property": "infrared spectrum", "method": {"name": "r²SCAN, from the harmonic vibrations at Γ and the Born charges", "program": "dft", "known_error": "In our tests of r²SCAN on 200 measured infrared and Raman lines of 41 crystals, half of the frequencies were within 1.6% and nine in ten within 7%, soft ones worst, but no intensity was compared with a measurement."}, "notes": ["By symmetry, the optical modes are 114Ag, seen in Raman spectra alone; and 111Au, seen in infrared spectra alone.", "Only a few kinds of bond are examined in naming a mode's motion, so it may also stretch others.", "The lines are at their harmonic, transverse frequencies. Stability away from Γ wasn't calculated. Intensities are areas, averaged over directions and for a mole of the formula as it's written. A relative one has the largest as 100, and is null where symmetry forbids the line. Only the main shares of the kinetic energy are given.", "The values leave out spin–orbit coupling.", "The remaining notes are on the crystal's structure and ground state.", "In a wide-gap oxide of Ti, V, Nb, Ta, Mo or W, the gap in r²SCAN is typically 0 to 15% below the measured edge of absorption, by our tests."], "caution": "Some of these results are doubtful; see the notes after them.", "values": {"infrared_active_lines": 111, "strongest_line_cm-1": 612, "its_intensity_km_per_mol": 897, "total_intensity_km_per_mol": 14916, "highest_polar_longitudinal_frequency_cm-1": 842, "lines": [{"frequency_cm-1": 59, "symmetry": "Ag", "relative_intensity": null, "raman_active": true, "kinetic_energy": "Ta 70%, O 24%"}, {"frequency_cm-1": 67, "symmetry": "Au", "relative_intensity": 0, "raman_active": false, "kinetic_energy": "Ta 71%, O 19%"}, {"frequency_cm-1": 75, "symmetry": "Ag", "relative_intensity": null, "raman_active": true, "kinetic_energy": "Ta 78%, O 16%"}, {"frequency_cm-1": 88, "symmetry": "Ag", "relative_intensity": null, "raman_active": true, "kinetic_energy": "Ta 83%"}, {"frequency_cm-1": 91, "symmetry": "Au", "relative_intensity": 0, "raman_active": false, "kinetic_energy": "Ta 76%, O 17%"}, {"frequency_cm-1": 99, "symmetry": "Ag", "relative_intensity": null, "raman_active": true, "kinetic_energy": "Ta 81%, O 15%"}, {"frequency_cm-1": 100, "symmetry": "Ag", "relative_intensity": null, "raman_active": true, "kinetic_energy": "Ta 82%"}, {"frequency_cm-1": 102, "symmetry": "Au", "relative_intensity": 2, "raman_active": false, "kinetic_energy": "Ta 84%"}, {"frequency_cm-1": 103, "symmetry": "Au", "relative_intensity": 1, "raman_active": false, "kinetic_energy": "Ta 85%"}, {"frequency_cm-1": 105, "symmetry": "Ag", "relative_intensity": null, "raman_active": true, "kinetic_energy": "Ta 82%"}, {"frequency_cm-1": 117, "symmetry": "Ag", "relative_intensity": null, "raman_active": true, "kinetic_energy": "Ta 89%"}, {"frequency_cm-1": 120, "symmetry": "Au", "relative_intensity": 0, "raman_active": false, "kinetic_energy": "Ta 78%"}, {"frequency_cm-1": 126, "symmetry": "Ag", "relative_intensity": null, "raman_active": true, "kinetic_energy": "Ta 79%"}, {"frequency_cm-1": 138, "symmetry": "Au", "relative_intensity": 2, "raman_active": false, "kinetic_energy": "Ta 75%, O 17%"}, {"frequency_cm-1": 140, "symmetry": "Ag", "relative_intensity": null, "raman_active": true, "kinetic_energy": "Ta 72%, O 20%"}, {"frequency_cm-1": 143, "symmetry": "Ag", "relative_intensity": null, "raman_active": true, "kinetic_energy": "Ta 81%"}, {"frequency_cm-1": 144, "symmetry": "Au", "relative_intensity": 4, "raman_active": false, "kinetic_energy": "Ta 74%, O 18%"}, {"frequency_cm-1": 149, "symmetry": "Au", "relative_intensity": 4, "raman_active": false, "kinetic_energy": "Ta 66%, O 27%"}, {"frequency_cm-1": 158, "symmetry": "Ag", "relative_intensity": null, "raman_active": true, "kinetic_energy": "Ta 61%, O 30%"}, {"frequency_cm-1": 158, "symmetry": "Au", "relative_intensity": 11, "raman_active": false, "kinetic_energy": "O 75%"}, {"frequency_cm-1": 168, "symmetry": "Ag", "relative_intensity": null, "raman_active": true, "kinetic_energy": "O 74%, Ta 18%"}, {"frequency_cm-1": 169, "symmetry": "Au", "relative_intensity": 0, "raman_active": false, "kinetic_energy": "Ta 77%, O 17%"}, {"frequency_cm-1": 173, "symmetry": "Ag", "relative_intensity": null, "raman_active": true, "kinetic_energy": "O 49%, Ta 40%"}, {"frequency_cm-1": 176, "symmetry": "Au", "relative_intensity": 0, "raman_active": false, "kinetic_energy": "O 62%, Li 20%, Ta 18%"}, {"frequency_cm-1": 177, "symmetry": "Ag", "relative_intensity": null, "raman_active": true, "kinetic_energy": "O 58%, Li 21%, Ta 20%"}, {"frequency_cm-1": 184, "symmetry": "Au", "relative_intensity": 0, "raman_active": false, "kinetic_energy": "O 86%"}, {"frequency_cm-1": 188, "symmetry": "Au", "relative_intensity": 0, "raman_active": false, "kinetic_energy": "O 81%"}, {"frequency_cm-1": 189, "symmetry": "Ag", "relative_intensity": null, "raman_active": true, "kinetic_energy": "O 64%, Ta 29%"}, {"frequency_cm-1": 193, "symmetry": "Ag", "relative_intensity": null, "raman_active": true, "kinetic_energy": "O 70%, Ta 15%"}, {"frequency_cm-1": 195, "symmetry": "Ag", "relative_intensity": null, "raman_active": true, "kinetic_energy": "O 82%"}, {"frequency_cm-1": 197, "symmetry": "Au", "relative_intensity": 1, "raman_active": false, "kinetic_energy": "O 79%, Li 19%"}, {"frequency_cm-1": 203, "symmetry": "Au", "relative_intensity": 41, "raman_active": false, "kinetic_energy": "Li 61%, O 27%"}, {"frequency_cm-1": 206, "symmetry": "Ag", "relative_intensity": null, "raman_active": true, "kinetic_energy": "Li 52%, O 42%", "motion": "stretches Li–O"}, {"frequency_cm-1": 214, "symmetry": "Au", "relative_intensity": 16, "raman_active": false, "kinetic_energy": "Li 51%, O 34%, Ta 16%"}, {"frequency_cm-1": 218, "symmetry": "Au", "relative_intensity": 10, "raman_active": false, "kinetic_energy": "O 57%, Li 34%"}, {"frequency_cm-1": 219, "symmetry": "Ag", "relative_intensity": null, "raman_active": true, "kinetic_energy": "O 70%, Li 24%"}, {"frequency_cm-1": 225, "symmetry": "Au", "relative_intensity": 47, "raman_active": false, "kinetic_energy": "O 51%, Li 33%, Ta 15%"}, {"frequency_cm-1": 226, "symmetry": "Au", "relative_intensity": 38, "raman_active": false, "kinetic_energy": "O 50%, Li 30%, Ta 20%"}, {"frequency_cm-1": 232, "symmetry": "Au", "relative_intensity": 9, "raman_active": false, "kinetic_energy": "Li 51%, O 43%"}, {"frequency_cm-1": 234, "symmetry": "Ag", "relative_intensity": null, "raman_active": true, "kinetic_energy": "O 48%, Li 47%", "motion": "stretches Li–O"}, {"frequency_cm-1": 236, "symmetry": "Ag", "relative_intensity": null, "raman_active": true, "kinetic_energy": "Li 71%, O 25%"}, {"frequency_cm-1": 239, "symmetry": "Au", "relative_intensity": 66, "raman_active": false, "kinetic_energy": "O 45%, Li 43%"}, {"frequency_cm-1": 242, "symmetry": "Ag", "relative_intensity": null, "raman_active": true, "kinetic_energy": "Li 52%, O 42%", "motion": "stretches Li–O"}, {"frequency_cm-1": 244, "symmetry": "Au", "relative_intensity": 47, "raman_active": false, "kinetic_energy": "O 65%, Li 28%"}, {"frequency_cm-1": 249, "symmetry": "Au", "relative_intensity": 18, "raman_active": false, "kinetic_energy": "Li 55%, O 39%", "motion": "stretches Li–O"}, {"frequency_cm-1": 251, "symmetry": "Ag", "relative_intensity": null, "raman_active": true, "kinetic_energy": "Li 55%, O 39%"}, {"frequency_cm-1": 251, "symmetry": "Au", "relative_intensity": 30, "raman_active": false, "kinetic_energy": "Li 50%, O 43%", "motion": "stretches Li–O"}, {"frequency_cm-1": 253, "symmetry": "Ag", "relative_intensity": null, "raman_active": true, "kinetic_energy": "Li 49%, O 47%"}, {"frequency_cm-1": 255, "symmetry": "Ag", "relative_intensity": null, "raman_active": true, "kinetic_energy": "Li 54%, O 42%"}, {"frequency_cm-1": 259, "symmetry": "Au", "relative_intensity": 12, "raman_active": false, "kinetic_energy": "O 49%, Li 48%"}, {"frequency_cm-1": 261, "symmetry": "Au", "relative_intensity": 25, "raman_active": false, "kinetic_energy": "Li 70%, O 28%", "motion": "stretches Li–O"}, {"frequency_cm-1": 263, "symmetry": "Ag", "relative_intensity": null, "raman_active": true, "kinetic_energy": "O 57%, Li 37%"}, {"frequency_cm-1": 266, "symmetry": "Au", "relative_intensity": 56, "raman_active": false, "kinetic_energy": "Li 58%, O 40%", "motion": "stretches Li–O"}, {"frequency_cm-1": 268, "symmetry": "Ag", "relative_intensity": null, "raman_active": true, "kinetic_energy": "O 68%, Li 29%"}, {"frequency_cm-1": 269, "symmetry": "Au", "relative_intensity": 3, "raman_active": false, "kinetic_energy": "Li 53%, O 43%"}, {"frequency_cm-1": 269, "symmetry": "Ag", "relative_intensity": null, "raman_active": true, "kinetic_energy": "O 52%, Li 44%", "motion": "stretches Li–O"}, {"frequency_cm-1": 273, "symmetry": "Au", "relative_intensity": 19, "raman_active": false, "kinetic_energy": "O 52%, Li 40%"}, {"frequency_cm-1": 273, "symmetry": "Au", "relative_intensity": 6, "raman_active": false, "kinetic_energy": "O 67%, Li 28%"}, {"frequency_cm-1": 277, "symmetry": "Ag", "relative_intensity": null, "raman_active": true, "kinetic_energy": "O 64%, Li 33%"}, {"frequency_cm-1": 278, "symmetry": "Ag", "relative_intensity": null, "raman_active": true, "kinetic_energy": "Li 49%, O 48%"}, {"frequency_cm-1": 280, "symmetry": "Ag", "relative_intensity": null, "raman_active": true, "kinetic_energy": "Li 57%, O 40%", "motion": "stretches Li–O"}, {"frequency_cm-1": 282, "symmetry": "Au", "relative_intensity": 1, "raman_active": false, "kinetic_energy": "O 67%, Li 31%"}, {"frequency_cm-1": 284, "symmetry": "Au", "relative_intensity": 13, "raman_active": false, "kinetic_energy": "Li 60%, O 38%"}, {"frequency_cm-1": 285, "symmetry": "Ag", "relative_intensity": null, "raman_active": true, "kinetic_energy": "O 65%, Li 34%"}, {"frequency_cm-1": 288, "symmetry": "Ag", "relative_intensity": null, "raman_active": true, "kinetic_energy": "O 53%, Li 45%"}, {"frequency_cm-1": 288, "symmetry": "Au", "relative_intensity": 6, "raman_active": false, "kinetic_energy": "O 61%, Li 36%"}, {"frequency_cm-1": 289, "symmetry": "Ag", "relative_intensity": null, "raman_active": true, "kinetic_energy": "O 56%, Li 41%"}, {"frequency_cm-1": 296, "symmetry": "Au", "relative_intensity": 13, "raman_active": false, "kinetic_energy": "O 54%, Li 45%"}, {"frequency_cm-1": 297, "symmetry": "Ag", "relative_intensity": null, "raman_active": true, "kinetic_energy": "Li 51%, O 47%"}, {"frequency_cm-1": 298, "symmetry": "Au", "relative_intensity": 19, "raman_active": false, "kinetic_energy": "Li 53%, O 45%", "motion": "stretches Li–O"}, {"frequency_cm-1": 303, "symmetry": "Au", "relative_intensity": 31, "raman_active": false, "kinetic_energy": "O 50%, Li 49%", "motion": "stretches Li–O"}, {"frequency_cm-1": 304, "symmetry": "Ag", "relative_intensity": null, "raman_active": true, "kinetic_energy": "O 65%, Li 34%"}, {"frequency_cm-1": 307, "symmetry": "Ag", "relative_intensity": null, "raman_active": true, "kinetic_energy": "O 52%, Li 46%", "motion": "stretches Li–O"}, {"frequency_cm-1": 309, "symmetry": "Au", "relative_intensity": 6, "raman_active": false, "kinetic_energy": "O 58%, Li 39%"}, {"frequency_cm-1": 310, "symmetry": "Au", "relative_intensity": 2, "raman_active": false, "kinetic_energy": "O 63%, Li 35%", "motion": "stretches Li–O"}, {"frequency_cm-1": 311, "symmetry": "Ag", "relative_intensity": null, "raman_active": true, "kinetic_energy": "Li 55%, O 44%", "motion": "stretches Li–O"}, {"frequency_cm-1": 314, "symmetry": "Ag", "relative_intensity": null, "raman_active": true, "kinetic_energy": "O 72%, Li 26%"}, {"frequency_cm-1": 316, "symmetry": "Au", "relative_intensity": 12, "raman_active": false, "kinetic_energy": "O 65%, Li 34%", "motion": "stretches Li–O"}, {"frequency_cm-1": 317, "symmetry": "Ag", "relative_intensity": null, "raman_active": true, "kinetic_energy": "Li 67%, O 32%", "motion": "stretches Li–O"}, {"frequency_cm-1": 320, "symmetry": "Ag", "relative_intensity": null, "raman_active": true, "kinetic_energy": "O 55%, Li 44%"}, {"frequency_cm-1": 321, "symmetry": "Au", "relative_intensity": 8, "raman_active": false, "kinetic_energy": "O 60%, Li 40%", "motion": "stretches Li–O"}, {"frequency_cm-1": 322, "symmetry": "Ag", "relative_intensity": null, "raman_active": true, "kinetic_energy": "O 56%, Li 43%"}, {"frequency_cm-1": 323, "symmetry": "Au", "relative_intensity": 9, "raman_active": false, "kinetic_energy": "O 62%, Li 36%", "motion": "stretches Li–O"}, {"frequency_cm-1": 328, "symmetry": "Ag", "relative_intensity": null, "raman_active": true, "kinetic_energy": "O 62%, Li 36%"}, {"frequency_cm-1": 331, "symmetry": "Au", "relative_intensity": 8, "raman_active": false, "kinetic_energy": "O 51%, Li 47%", "motion": "stretches Li–O"}, {"frequency_cm-1": 335, "symmetry": "Ag", "relative_intensity": null, "raman_active": true, "kinetic_energy": "O 53%, Li 45%", "motion": "stretches Li–O"}, {"frequency_cm-1": 336, "symmetry": "Ag", "relative_intensity": null, "raman_active": true, "kinetic_energy": "Li 53%, O 45%"}, {"frequency_cm-1": 337, "symmetry": "Au", "relative_intensity": 0, "raman_active": false, "kinetic_energy": "Li 50%, O 49%", "motion": "stretches Li–O"}, {"frequency_cm-1": 339, "symmetry": "Ag", "relative_intensity": null, "raman_active": true, "kinetic_energy": "Li 63%, O 36%", "motion": "stretches Li–O"}, {"frequency_cm-1": 340, "symmetry": "Au", "relative_intensity": 12, "raman_active": false, "kinetic_energy": "Li 56%, O 43%", "motion": "stretches Li–O"}, {"frequency_cm-1": 342, "symmetry": "Ag", "relative_intensity": null, "raman_active": true, "kinetic_energy": "Li 66%, O 32%", "motion": "stretches Li–O"}, {"frequency_cm-1": 343, "symmetry": "Au", "relative_intensity": 14, "raman_active": false, "kinetic_energy": "Li 64%, O 35%", "motion": "stretches Li–O"}, {"frequency_cm-1": 346, "symmetry": "Au", "relative_intensity": 3, "raman_active": false, "kinetic_energy": "Li 61%, O 38%", "motion": "stretches Li–O"}, {"frequency_cm-1": 348, "symmetry": "Ag", "relative_intensity": null, "raman_active": true, "kinetic_energy": "Li 53%, O 46%", "motion": "stretches Li–O"}, {"frequency_cm-1": 349, "symmetry": "Au", "relative_intensity": 45, "raman_active": false, "kinetic_energy": "Li 58%, O 41%", "motion": "stretches Li–O"}, {"frequency_cm-1": 352, "symmetry": "Au", "relative_intensity": 58, "raman_active": false, "kinetic_energy": "Li 58%, O 41%", "motion": "stretches Li–O"}, {"frequency_cm-1": 352, "symmetry": "Ag", "relative_intensity": null, "raman_active": true, "kinetic_energy": "Li 53%, O 46%", "motion": "stretches Li–O"}, {"frequency_cm-1": 356, "symmetry": "Ag", "relative_intensity": null, "raman_active": true, "kinetic_energy": "Li 73%, O 26%", "motion": "stretches Li–O"}, {"frequency_cm-1": 359, "symmetry": "Ag", "relative_intensity": null, "raman_active": true, "kinetic_energy": "Li 66%, O 34%", "motion": "stretches Li–O"}, {"frequency_cm-1": 359, "symmetry": "Au", "relative_intensity": 3, "raman_active": false, "kinetic_energy": "Li 72%, O 28%", "motion": "stretches Li–O"}, {"frequency_cm-1": 360, "symmetry": "Ag", "relative_intensity": null, "raman_active": true, "kinetic_energy": "Li 60%, O 39%", "motion": "stretches Li–O"}, {"frequency_cm-1": 361, "symmetry": "Au", "relative_intensity": 9, "raman_active": false, "kinetic_energy": "Li 63%, O 37%", "motion": "stretches Li–O"}, {"frequency_cm-1": 366, "symmetry": "Au", "relative_intensity": 12, "raman_active": false, "kinetic_energy": "Li 71%, O 28%", "motion": "stretches Li–O"}, {"frequency_cm-1": 367, "symmetry": "Au", "relative_intensity": 12, "raman_active": false, "kinetic_energy": "Li 72%, O 27%", "motion": "stretches Li–O"}, {"frequency_cm-1": 367, "symmetry": "Ag", "relative_intensity": null, "raman_active": true, "kinetic_energy": "Li 73%, O 26%", "motion": "stretches Li–O"}, {"frequency_cm-1": 369, "symmetry": "Au", "relative_intensity": 47, "raman_active": false, "kinetic_energy": "Li 74%, O 25%", "motion": "stretches Li–O"}, {"frequency_cm-1": 371, "symmetry": "Ag", "relative_intensity": null, "raman_active": true, "kinetic_energy": "Li 75%, O 25%", "motion": "stretches Li–O"}, {"frequency_cm-1": 374, "symmetry": "Au", "relative_intensity": 3, "raman_active": false, "kinetic_energy": "Li 57%, O 42%", "motion": "stretches Li–O"}, {"frequency_cm-1": 375, "symmetry": "Ag", "relative_intensity": null, "raman_active": true, "kinetic_energy": "Li 60%, O 39%", "motion": "stretches Li–O"}, {"frequency_cm-1": 377, "symmetry": "Au", "relative_intensity": 15, "raman_active": false, "kinetic_energy": "Li 62%, O 38%", "motion": "stretches Li–O"}, {"frequency_cm-1": 378, "symmetry": "Ag", "relative_intensity": null, "raman_active": true, "kinetic_energy": "Li 66%, O 33%", "motion": "stretches Li–O"}, {"frequency_cm-1": 381, "symmetry": "Au", "relative_intensity": 1, "raman_active": false, "kinetic_energy": "Li 65%, O 34%", "motion": "stretches Li–O"}, {"frequency_cm-1": 381, "symmetry": "Ag", "relative_intensity": null, "raman_active": true, "kinetic_energy": "Li 66%, O 33%", "motion": "stretches Li–O"}, {"frequency_cm-1": 385, "symmetry": "Ag", "relative_intensity": null, "raman_active": true, "kinetic_energy": "Li 73%, O 26%", "motion": "stretches Li–O"}, {"frequency_cm-1": 386, "symmetry": "Au", "relative_intensity": 11, "raman_active": false, "kinetic_energy": "Li 69%, O 30%", "motion": "stretches Li–O"}, {"frequency_cm-1": 388, "symmetry": "Ag", "relative_intensity": null, "raman_active": true, "kinetic_energy": "Li 62%, O 37%", "motion": "stretches Li–O"}, {"frequency_cm-1": 389, "symmetry": "Au", "relative_intensity": 21, "raman_active": false, "kinetic_energy": "Li 63%, O 36%"}, {"frequency_cm-1": 391, "symmetry": "Ag", "relative_intensity": null, "raman_active": true, "kinetic_energy": "Li 71%, O 28%", "motion": "stretches Li–O"}, {"frequency_cm-1": 393, "symmetry": "Au", "relative_intensity": 0, "raman_active": false, "kinetic_energy": "Li 70%, O 29%"}, {"frequency_cm-1": 394, "symmetry": "Au", "relative_intensity": 8, "raman_active": false, "kinetic_energy": "Li 65%, O 35%", "motion": "stretches Li–O"}, {"frequency_cm-1": 395, "symmetry": "Ag", "relative_intensity": null, "raman_active": true, "kinetic_energy": "Li 63%, O 36%", "motion": "stretches Li–O"}, {"frequency_cm-1": 397, "symmetry": "Ag", "relative_intensity": null, "raman_active": true, "kinetic_energy": "Li 61%, O 38%"}, {"frequency_cm-1": 399, "symmetry": "Au", "relative_intensity": 2, "raman_active": false, "kinetic_energy": "Li 69%, O 30%", "motion": "stretches Li–O"}, {"frequency_cm-1": 402, "symmetry": "Ag", "relative_intensity": null, "raman_active": true, "kinetic_energy": "Li 67%, O 33%", "motion": "stretches Li–O"}, {"frequency_cm-1": 402, "symmetry": "Ag", "relative_intensity": null, "raman_active": true, "kinetic_energy": "Li 51%, O 48%", "motion": "stretches Li–O"}, {"frequency_cm-1": 403, "symmetry": "Au", "relative_intensity": 3, "raman_active": false, "kinetic_energy": "Li 55%, O 44%"}, {"frequency_cm-1": 406, "symmetry": "Au", "relative_intensity": 44, "raman_active": false, "kinetic_energy": "Li 69%, O 30%", "motion": "stretches Li–O"}, {"frequency_cm-1": 409, "symmetry": "Ag", "relative_intensity": null, "raman_active": true, "kinetic_energy": "Li 63%, O 36%", "motion": "stretches Li–O"}, {"frequency_cm-1": 411, "symmetry": "Ag", "relative_intensity": null, "raman_active": true, "kinetic_energy": "Li 55%, O 45%"}, {"frequency_cm-1": 414, "symmetry": "Au", "relative_intensity": 7, "raman_active": false, "kinetic_energy": "Li 59%, O 40%", "motion": "stretches Li–O"}, {"frequency_cm-1": 414, "symmetry": "Ag", "relative_intensity": null, "raman_active": true, "kinetic_energy": "Li 67%, O 32%", "motion": "stretches Li–O"}, {"frequency_cm-1": 414, "symmetry": "Au", "relative_intensity": 2, "raman_active": false, "kinetic_energy": "Li 66%, O 33%", "motion": "stretches Li–O"}, {"frequency_cm-1": 418, "symmetry": "Au", "relative_intensity": 9, "raman_active": false, "kinetic_energy": "O 64%, Li 36%"}, {"frequency_cm-1": 421, "symmetry": "Ag", "relative_intensity": null, "raman_active": true, "kinetic_energy": "O 56%, Li 43%"}, {"frequency_cm-1": 421, "symmetry": "Au", "relative_intensity": 5, "raman_active": false, "kinetic_energy": "Li 74%, O 25%", "motion": "stretches Li–O"}, {"frequency_cm-1": 425, "symmetry": "Ag", "relative_intensity": null, "raman_active": true, "kinetic_energy": "Li 72%, O 27%", "motion": "stretches Li–O"}, {"frequency_cm-1": 426, "symmetry": "Au", "relative_intensity": 46, "raman_active": false, "kinetic_energy": "Li 69%, O 29%", "motion": "stretches Li–O"}, {"frequency_cm-1": 432, "symmetry": "Ag", "relative_intensity": null, "raman_active": true, "kinetic_energy": "Li 64%, O 35%", "motion": "stretches Li–O"}, {"frequency_cm-1": 433, "symmetry": "Au", "relative_intensity": 20, "raman_active": false, "kinetic_energy": "Li 70%, O 29%", "motion": "stretches Li–O"}, {"frequency_cm-1": 435, "symmetry": "Ag", "relative_intensity": null, "raman_active": true, "kinetic_energy": "Li 59%, O 40%", "motion": "stretches Li–O"}, {"frequency_cm-1": 437, "symmetry": "Ag", "relative_intensity": null, "raman_active": true, "kinetic_energy": "Li 68%, O 31%", "motion": "stretches Li–O"}, {"frequency_cm-1": 438, "symmetry": "Au", "relative_intensity": 37, "raman_active": false, "kinetic_energy": "Li 74%, O 25%", "motion": "stretches Li–O"}, {"frequency_cm-1": 440, "symmetry": "Ag", "relative_intensity": null, "raman_active": true, "kinetic_energy": "Li 77%, O 22%", "motion": "stretches Li–O"}, {"frequency_cm-1": 440, "symmetry": "Au", "relative_intensity": 6, "raman_active": false, "kinetic_energy": "Li 64%, O 35%", "motion": "stretches Li–O"}, {"frequency_cm-1": 444, "symmetry": "Au", "relative_intensity": 3, "raman_active": false, "kinetic_energy": "Li 76%, O 23%", "motion": "stretches Li–O"}, {"frequency_cm-1": 448, "symmetry": "Ag", "relative_intensity": null, "raman_active": true, "kinetic_energy": "Li 75%, O 24%"}, {"frequency_cm-1": 448, "symmetry": "Ag", "relative_intensity": null, "raman_active": true, "kinetic_energy": "Li 72%, O 27%", "motion": "stretches Li–O"}, {"frequency_cm-1": 450, "symmetry": "Au", "relative_intensity": 5, "raman_active": false, "kinetic_energy": "Li 74%, O 26%", "motion": "stretches Li–O"}, {"frequency_cm-1": 450, "symmetry": "Ag", "relative_intensity": null, "raman_active": true, "kinetic_energy": "Li 59%, O 40%"}, {"frequency_cm-1": 450, "symmetry": "Au", "relative_intensity": 3, "raman_active": false, "kinetic_energy": "Li 55%, O 44%", "motion": "stretches Li–O"}, {"frequency_cm-1": 452, "symmetry": "Au", "relative_intensity": 11, "raman_active": false, "kinetic_energy": "Li 67%, O 31%", "motion": "stretches Li–O"}, {"frequency_cm-1": 453, "symmetry": "Ag", "relative_intensity": null, "raman_active": true, "kinetic_energy": "Li 67%, O 32%", "motion": "stretches Li–O"}, {"frequency_cm-1": 456, "symmetry": "Au", "relative_intensity": 14, "raman_active": false, "kinetic_energy": "Li 73%, O 26%", "motion": "stretches Li–O"}, {"frequency_cm-1": 457, "symmetry": "Ag", "relative_intensity": null, "raman_active": true, "kinetic_energy": "Li 51%, O 47%", "motion": "stretches Li–O"}, {"frequency_cm-1": 459, "symmetry": "Ag", "relative_intensity": null, "raman_active": true, "kinetic_energy": "Li 69%, O 30%"}, {"frequency_cm-1": 463, "symmetry": "Au", "relative_intensity": 2, "raman_active": false, "kinetic_energy": "Li 54%, O 46%", "motion": "stretches Li–O"}, {"frequency_cm-1": 464, "symmetry": "Ag", "relative_intensity": null, "raman_active": true, "kinetic_energy": "Li 63%, O 36%"}, {"frequency_cm-1": 466, "symmetry": "Ag", "relative_intensity": null, "raman_active": true, "kinetic_energy": "Li 63%, O 36%", "motion": "stretches Li–O"}, {"frequency_cm-1": 467, "symmetry": "Au", "relative_intensity": 2, "raman_active": false, "kinetic_energy": "Li 54%, O 45%", "motion": "stretches Li–O"}, {"frequency_cm-1": 470, "symmetry": "Au", "relative_intensity": 42, "raman_active": false, "kinetic_energy": "O 67%, Li 32%"}, {"frequency_cm-1": 471, "symmetry": "Ag", "relative_intensity": null, "raman_active": true, "kinetic_energy": "Li 64%, O 34%", "motion": "stretches Li–O"}, {"frequency_cm-1": 474, "symmetry": "Ag", "relative_intensity": null, "raman_active": true, "kinetic_energy": "Li 51%, O 47%", "motion": "stretches Li–O"}, {"frequency_cm-1": 478, "symmetry": "Au", "relative_intensity": 1, "raman_active": false, "kinetic_energy": "Li 65%, O 33%", "motion": "stretches Li–O"}, {"frequency_cm-1": 484, "symmetry": "Ag", "relative_intensity": null, "raman_active": true, "kinetic_energy": "Li 71%, O 28%", "motion": "stretches Li–O"}, {"frequency_cm-1": 484, "symmetry": "Au", "relative_intensity": 3, "raman_active": false, "kinetic_energy": "Li 70%, O 27%", "motion": "stretches Li–O"}, {"frequency_cm-1": 487, "symmetry": "Ag", "relative_intensity": null, "raman_active": true, "kinetic_energy": "Li 50%, O 49%", "motion": "stretches Li–O"}, {"frequency_cm-1": 488, "symmetry": "Au", "relative_intensity": 9, "raman_active": false, "kinetic_energy": "Li 52%, O 46%", "motion": "stretches Li–O"}, {"frequency_cm-1": 491, "symmetry": "Au", "relative_intensity": 10, "raman_active": false, "kinetic_energy": "Li 59%, O 39%"}, {"frequency_cm-1": 496, "symmetry": "Ag", "relative_intensity": null, "raman_active": true, "kinetic_energy": "Li 66%, O 33%", "motion": "stretches Li–O"}, {"frequency_cm-1": 496, "symmetry": "Au", "relative_intensity": 22, "raman_active": false, "kinetic_energy": "Li 73%, O 25%", "motion": "stretches Li–O"}, {"frequency_cm-1": 500, "symmetry": "Ag", "relative_intensity": null, "raman_active": true, "kinetic_energy": "Li 58%, O 41%", "motion": "stretches Li–O"}, {"frequency_cm-1": 503, "symmetry": "Ag", "relative_intensity": null, "raman_active": true, "kinetic_energy": "Li 61%, O 37%", "motion": "stretches Li–O"}, {"frequency_cm-1": 505, "symmetry": "Ag", "relative_intensity": null, "raman_active": true, "kinetic_energy": "Li 53%, O 44%"}, {"frequency_cm-1": 505, "symmetry": "Au", "relative_intensity": 5, "raman_active": false, "kinetic_energy": "Li 65%, O 33%", "motion": "stretches Li–O"}, {"frequency_cm-1": 508, "symmetry": "Au", "relative_intensity": 20, "raman_active": false, "kinetic_energy": "Li 53%, O 45%", "motion": "stretches Li–O"}, {"frequency_cm-1": 509, "symmetry": "Au", "relative_intensity": 3, "raman_active": false, "kinetic_energy": "Li 56%, O 40%", "motion": "stretches Li–O"}, {"frequency_cm-1": 510, "symmetry": "Ag", "relative_intensity": null, "raman_active": true, "kinetic_energy": "Li 57%, O 40%"}, {"frequency_cm-1": 518, "symmetry": "Ag", "relative_intensity": null, "raman_active": true, "kinetic_energy": "Li 56%, O 43%", "motion": "stretches Li–O"}, {"frequency_cm-1": 518, "symmetry": "Au", "relative_intensity": 0, "raman_active": false, "kinetic_energy": "Li 62%, O 36%", "motion": "stretches Li–O"}, {"frequency_cm-1": 520, "symmetry": "Ag", "relative_intensity": null, "raman_active": true, "kinetic_energy": "Li 60%, O 37%", "motion": "stretches Li–O"}, {"frequency_cm-1": 521, "symmetry": "Au", "relative_intensity": 3, "raman_active": false, "kinetic_energy": "Li 54%, O 41%"}, {"frequency_cm-1": 522, "symmetry": "Ag", "relative_intensity": null, "raman_active": true, "kinetic_energy": "Li 49%, O 48%", "motion": "stretches Li–O"}, {"frequency_cm-1": 525, "symmetry": "Au", "relative_intensity": 3, "raman_active": false, "kinetic_energy": "O 57%, Li 41%"}, {"frequency_cm-1": 528, "symmetry": "Ag", "relative_intensity": null, "raman_active": true, "kinetic_energy": "O 62%, Li 36%"}, {"frequency_cm-1": 531, "symmetry": "Au", "relative_intensity": 7, "raman_active": false, "kinetic_energy": "O 59%, Li 39%"}, {"frequency_cm-1": 533, "symmetry": "Ag", "relative_intensity": null, "raman_active": true, "kinetic_energy": "Li 67%, O 30%", "motion": "stretches Li–O"}, {"frequency_cm-1": 534, "symmetry": "Au", "relative_intensity": 9, "raman_active": false, "kinetic_energy": "Li 51%, O 47%", "motion": "stretches Li–O"}, {"frequency_cm-1": 538, "symmetry": "Ag", "relative_intensity": null, "raman_active": true, "kinetic_energy": "O 55%, Li 43%"}, {"frequency_cm-1": 540, "symmetry": "Au", "relative_intensity": 11, "raman_active": false, "kinetic_energy": "O 56%, Li 41%"}, {"frequency_cm-1": 547, "symmetry": "Ag", "relative_intensity": null, "raman_active": true, "kinetic_energy": "O 82%, Li 17%", "motion": "stretches Ta–O"}, {"frequency_cm-1": 547, "symmetry": "Au", "relative_intensity": 48, "raman_active": false, "kinetic_energy": "O 83%, Li 17%", "motion": "stretches Ta–O"}, {"frequency_cm-1": 554, "symmetry": "Ag", "relative_intensity": null, "raman_active": true, "kinetic_energy": "O 71%, Li 27%", "motion": "stretches Ta–O"}, {"frequency_cm-1": 556, "symmetry": "Au", "relative_intensity": 18, "raman_active": false, "kinetic_energy": "O 58%, Li 40%", "motion": "stretches Ta–O and Li–O"}, {"frequency_cm-1": 559, "symmetry": "Ag", "relative_intensity": null, "raman_active": true, "kinetic_energy": "O 64%, Li 33%", "motion": "stretches Ta–O"}, {"frequency_cm-1": 561, "symmetry": "Au", "relative_intensity": 27, "raman_active": false, "kinetic_energy": "O 66%, Li 31%", "motion": "stretches Ta–O and Li–O"}, {"frequency_cm-1": 591, "symmetry": "Au", "relative_intensity": 91, "raman_active": false, "kinetic_energy": "O 73%, Li 23%", "motion": "stretches Ta–O"}, {"frequency_cm-1": 604, "symmetry": "Au", "relative_intensity": 13, "raman_active": false, "kinetic_energy": "O 70%, Li 27%", "motion": "stretches Ta–O"}, {"frequency_cm-1": 608, "symmetry": "Ag", "relative_intensity": null, "raman_active": true, "kinetic_energy": "O 72%, Li 25%", "motion": "stretches Ta–O"}, {"frequency_cm-1": 612, "symmetry": "Au", "relative_intensity": 100, "raman_active": false, "kinetic_energy": "O 78%, Li 19%", "motion": "stretches Ta–O"}, {"frequency_cm-1": 615, "symmetry": "Ag", "relative_intensity": null, "raman_active": true, "kinetic_energy": "O 75%, Li 21%", "motion": "stretches Ta–O"}, {"frequency_cm-1": 629, "symmetry": "Ag", "relative_intensity": null, "raman_active": true, "kinetic_energy": "O 82%", "motion": "stretches Ta–O"}, {"frequency_cm-1": 635, "symmetry": "Au", "relative_intensity": 16, "raman_active": false, "kinetic_energy": "O 79%, Li 16%", "motion": "stretches Ta–O"}, {"frequency_cm-1": 641, "symmetry": "Au", "relative_intensity": 12, "raman_active": false, "kinetic_energy": "O 77%, Li 18%", "motion": "stretches Ta–O"}, {"frequency_cm-1": 643, "symmetry": "Ag", "relative_intensity": null, "raman_active": true, "kinetic_energy": "O 78%, Li 16%", "motion": "stretches Ta–O"}, {"frequency_cm-1": 666, "symmetry": "Au", "relative_intensity": 29, "raman_active": false, "kinetic_energy": "O 84%", "motion": "stretches Ta–O"}, {"frequency_cm-1": 667, "symmetry": "Ag", "relative_intensity": null, "raman_active": true, "kinetic_energy": "O 85%", "motion": "stretches Ta–O"}, {"frequency_cm-1": 671, "symmetry": "Ag", "relative_intensity": null, "raman_active": true, "kinetic_energy": "O 90%", "motion": "stretches Ta–O"}, {"frequency_cm-1": 676, "symmetry": "Au", "relative_intensity": 31, "raman_active": false, "kinetic_energy": "O 89%", "motion": "stretches Ta–O"}, {"frequency_cm-1": 686, "symmetry": "Ag", "relative_intensity": null, "raman_active": true, "kinetic_energy": "O 84%", "motion": "stretches Ta–O"}, {"frequency_cm-1": 694, "symmetry": "Au", "relative_intensity": 3, "raman_active": false, "kinetic_energy": "O 84%", "motion": "stretches Ta–O"}, {"frequency_cm-1": 699, "symmetry": "Ag", "relative_intensity": null, "raman_active": true, "kinetic_energy": "O 85%", "motion": "stretches Ta–O"}, {"frequency_cm-1": 707, "symmetry": "Au", "relative_intensity": 4, "raman_active": false, "kinetic_energy": "O 85%", "motion": "stretches Ta–O"}, {"frequency_cm-1": 722, "symmetry": "Ag", "relative_intensity": null, "raman_active": true, "kinetic_energy": "O 84%", "motion": "stretches Ta–O"}, {"frequency_cm-1": 727, "symmetry": "Au", "relative_intensity": 8, "raman_active": false, "kinetic_energy": "O 86%", "motion": "stretches Ta–O"}, {"frequency_cm-1": 727, "symmetry": "Ag", "relative_intensity": null, "raman_active": true, "kinetic_energy": "O 84%", "motion": "stretches Ta–O"}, {"frequency_cm-1": 728, "symmetry": "Au", "relative_intensity": 6, "raman_active": false, "kinetic_energy": "O 85%", "motion": "stretches Ta–O"}, {"frequency_cm-1": 745, "symmetry": "Ag", "relative_intensity": null, "raman_active": true, "kinetic_energy": "O 81%", "motion": "stretches Ta–O"}, {"frequency_cm-1": 797, "symmetry": "Ag", "relative_intensity": null, "raman_active": true, "kinetic_energy": "O 94%", "motion": "stretches Ta–O"}, {"frequency_cm-1": 799, "symmetry": "Au", "relative_intensity": 12, "raman_active": false, "kinetic_energy": "O 95%", "motion": "stretches Ta–O"}, {"frequency_cm-1": 805, "symmetry": "Ag", "relative_intensity": null, "raman_active": true, "kinetic_energy": "O 96%", "motion": "stretches Ta–O"}, {"frequency_cm-1": 818, "symmetry": "Au", "relative_intensity": 0, "raman_active": false, "kinetic_energy": "O 89%", "motion": "stretches Ta–O"}, {"frequency_cm-1": 826, "symmetry": "Au", "relative_intensity": 0, "raman_active": false, "kinetic_energy": "O 95%", "motion": "stretches Ta–O"}, {"frequency_cm-1": 826, "symmetry": "Ag", "relative_intensity": null, "raman_active": true, "kinetic_energy": "O 96%", "motion": "stretches Ta–O"}, {"frequency_cm-1": 838, "symmetry": "Ag", "relative_intensity": null, "raman_active": true, "kinetic_energy": "O 92%", "motion": "stretches Ta–O"}, {"frequency_cm-1": 840, "symmetry": "Au", "relative_intensity": 0, "raman_active": false, "kinetic_energy": "O 91%", "motion": "stretches Ta–O"}]}, "structure": {"cell": {"a": 5.846, "b": 8.753, "c": 15.172, "alpha": 87.21, "beta": 79.21, "gamma": 70.63}, "sites": [["Li", "2i", 0.0259, 0.1259, 0.0415], ["Li", "2i", 0.0695, 0.6217, 0.4637], ["Li", "2i", 0.0909, 0.878, 0.7354], ["Li", "2i", 0.0976, 0.4095, 0.1404], ["Li", "2i", 0.1726, 0.6242, 0.237], ["Li", "2i", 0.1753, 0.8704, 0.5369], ["Li", "2i", 0.2061, 0.3729, 0.9603], ["Li", "2i", 0.242, 0.9095, 0.3479], ["Li", "2i", 0.287, 0.6269, 0.0493], ["Li", "2i", 0.2897, 0.3757, 0.764], ["Li", "2i", 0.3292, 0.1295, 0.4459], ["Li", "2i", 0.3716, 0.8388, 0.1587], ["Li", "2i", 0.4188, 0.379, 0.5219], ["Li", "2i", 0.4405, 0.877, 0.9794], ["Li", "2i", 0.4481, 0.1237, 0.2623], ["Li", "2i", 0.4727, 0.6602, 0.6468], ["Ta", "2i", 0.0077, 0.375, 0.3487], ["Ta", "2i", 0.1403, 0.1231, 0.8558], ["Ta", "2i", 0.2427, 0.129, 0.6391], ["Ta", "2i", 0.391, 0.6254, 0.8543], ["O", "2i", 0.0223, 0.355, 0.857], ["O", "2i", 0.0361, 0.1384, 0.5549], ["O", "2i", 0.0408, 0.874, 0.2524], ["O", "2i", 0.1021, 0.3766, 0.6591], ["O", "2i", 0.1005, 0.6351, 0.9401], ["O", "2i", 0.1304, 0.1434, 0.3433], ["O", "2i", 0.1459, 0.8889, 0.0632], ["O", "2i", 0.194, 0.6238, 0.7496], ["O", "2i", 0.205, 0.3852, 0.4359], ["O", "2i", 0.2641, 0.8733, 0.8414], ["O", "2i", 0.277, 0.6128, 0.5605], ["O", "2i", 0.3088, 0.3724, 0.247], ["O", "2i", 0.3413, 0.1117, 0.9426], ["O", "2i", 0.3591, 0.8968, 0.6425], ["O", "2i", 0.4217, 0.1255, 0.7501], ["O", "2i", 0.4231, 0.3627, 0.0569], ["O", "2i", 0.4753, 0.8556, 0.441], ["O", "2i", 0.4886, 0.6056, 0.1559]], "relaxed_in": "r²SCAN", "starting_structure": "a guess, made by putting other elements into another crystal's structure, and relaxing or resizing it with learned potentials"}, "ground_state": {"method": "r²SCAN", "program": "dft", "energy_above_hull_meV_per_atom": 0, "magnetic_order": "none"}, "notes_on_the_results": {"notes": ["The second strongest line, at 591 cm⁻¹, is 91% as strong as the strongest, so a small error could make them change places.", "The Born charges, as means over directions and each element's atoms, are 1.05 for Li, 5.75 for Ta and −2.22 for O. A line's dipole needn't follow from the mean Born charges, since their principal values run from 0.60 to 1.52 for Li, from 4.40 to 6.32 for Ta and from −4.88 to −1.14 for O."]}, "run_times": {"this_property": ["r²SCAN DFPT Γ-point phonons, permittivity and Born charges with their ground state (76 atoms, 16 k-points, further k-points of its own for the field's response): 7.3 min on 16 vCPUs (AMD EPYC)."]}}